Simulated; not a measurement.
{"formula": "Fr2NbCl6", "space_group": "Fm-3m", "property": "magnetic ground state among collinear orders", "method": {"name": "r²SCAN+rVV10", "program": "dft", "known_error": "On insulators without a U in our tests, it told rightly whether a magnet has a net moment or is an antiferromagnet in 124 of 135, missed measured ordered moments by 0.4 μB on average, and gave an order to 9 of 22 that really have none."}, "notes": ["The moments are spins alone, and a site's is that within a sphere whose radius is about 0.4 of its atom's shortest bond. That holds only a third to three quarters of a 4d or 5d ion's spin.", "The values with spin–orbit coupling rest on a further run, with no atom moved and the spins started along c. All the others leave it out.", "Nearly all the compounds of Fr from which the hull is built are copies of like elements' compounds, so a missing competing phase is likelier than usual.", "Without a U, the gap in r²SCAN+rVV10 of a compound with moments on an open d shell can be several times too narrow."], "caution": "Some of these results are doubtful; see the notes after them.", "structure": {"cell": {"a": 10.376}, "sites": [["Fr", "8c", 0.25, 0.25, 0.25], ["Nb", "4a", 0, 0, 0], ["Cl", "24e", 0.234, 0, 0]], "relaxed_in": "r²SCAN+rVV10", "starting_structure": "a guess, made by putting other elements into another crystal's structure, with its cell estimated from like compounds, by learned potentials and a fit to DFT's volumes"}, "values": {"magnetic_order": "ferromagnetic", "kind_of_order_is_decided_in_this_method": true, "net_moment_μB_per_formula_unit": 1.0, "magnetisation_T": 0.042, "site_moments_μB": {"Nb": 0.64}, "with_spin_orbit": {"sizes_of_spin_moments_μB": {"Nb": 0.64}, "net_spin_moment_μB_per_formula_unit": 1.0}, "without_it_on_the_same_k_points": {"sizes_of_spin_moments_μB": {"Nb": 0.64}, "net_spin_moment_μB_per_formula_unit": 1.0}, "list_of_orders_from_another_structure_or_filling": [{"order": "parallel spins", "energy_meV_per_magnetic_atom": 0}, {"order": "spins opposed in 1/3 of the Nb–Nb pairs at 7.32 Å", "energy_meV_per_magnetic_atom": 2.0}, {"order": "spins opposed in 2/3 of the Nb–Nb pairs at 7.32 Å", "energy_meV_per_magnetic_atom": 3.3}, {"order": "spins opposed in all of the Nb–Nb pairs at 7.32 Å", "energy_meV_per_magnetic_atom": 3.6}]}, "ground_state": {"method": "r²SCAN+rVV10", "program": "dft", "energy_above_hull_meV_per_atom": 0}, "notes_on_the_results": {"notes": ["By their coarse meshes of k-points, the list's energies can be several meV off.", "The runs in the list of orders had another structure, spin state or filling of the orbitals than the ground state, so their energies don't measure the coupling of its spins.", "This is the lowest state found from 12 collinear starts. The list's distances and energies, per Nb, are from rougher runs with fewer k-points, on one structure close to the final one. With the two compared states relaxed and with the full k-points, the best other state lies 2.0 meV per Nb higher.", "Parallel spins gain 132 meV per Nb on leaving the crystal's symmetry, under which the electrons share a degenerate level's orbitals equally. That comes from filling some of those orbitals rather than others, together with the distortion, and mostly from the filling if the atoms hardly move.", "A distortion to a lower symmetry strains the crystal by up to 0.5% and shifts atoms by up to 0.02 Å, which is averaged out in the structure that is given."]}}